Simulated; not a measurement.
{"formula": "Ce2O(CN2)2", "space_group": "C2/c", "property": "orbital make-up of the electronic states", "method": {"name": "r²SCAN, with Löwdin's projections of the states", "program": "our DFT code", "known_error": "In our tests on 61 crystals, our DFT code and VASP agreed within 0.05 eV on a centre and 1 point on a share nine times in ten, but another choice of orbitals often changes a share by 10 to 60% of itself, and typically moves a centre by 0.1 eV, or by 0.3 for an early metal's d and 0.7 for a metal's p."}, "notes": ["Our DFT code projects the states on free atoms' orbitals, made orthogonal by Löwdin's method, and our own script averages over energy, so counts and shares are approximate.", "A shell's centre is the mean energy of the middle 80% of its filled states, over all its element's atoms, and its marks are the means around their 10% and 90% points. Its count includes its share of the bonds, so a formally empty shell has one too.", "What a shell has below the lowest energy that is counted, as in the 2s bands of N, O and F, is left out, so its count can be short.", "Energies are from the valence-band top, and states are counted down to −12 eV. A shell may have gaps between its marks, so its centre is a mean and needn't be a level. Weight in a distant band can pull a mark far out, and the centre too.", "The shares of the highest filled and the lowest empty state are means over any states that are degenerate with them. Those within 0.3 eV can differ, since a flatter band nearby can outweigh that state.", "Most metals' empty p shells aren't projected on, so their neighbours' counts and shares take in part of that weight.", "The d shell of Ce is wide enough to take in part of the neighbours' states, so its weight in the filled states can be too high.", "These states are calculated without spin–orbit coupling, which would split Ce 4f.", "The remaining notes are on the crystal's structure and ground state.", "r²SCAN leaves the 4f electron of trivalent Ce at the Fermi level, which can make an insulator a metal. A partly filled 4f shell has several states in r²SCAN, and a calculation can end in one that is up to 0.1 eV per atom above the lowest.", "r²SCAN can choose the wrong magnetic order, or give one to a crystal that really has none."], "caution": "The crystal's structure or ground state is in some doubt; see the notes after the results.", "structure": {"cell": {"a": 13.441, "b": 6.169, "c": 6.06, "beta": 104.9}, "sites": [["Ce", "8f", 0.1004, 0.2144, 0.0747], ["C", "8f", 0.1529, 0.274, 0.6106], ["O", "4e", 0, 0.97, 0.25], ["N", "8f", 0.0925, 0.3835, 0.4662], ["N", "8f", 0.2086, 0.1572, 0.754]], "relaxed_in": "r²SCAN", "starting_structure": "a guess, made by putting other elements into another crystal's structure, and relaxing or resizing it with learned potentials"}, "values": {"filled_shells": {"Ce 5d": {"electrons_per_atom": 1.2, "centre_eV": -5.36, "lower_mark_eV": -7.9, "upper_mark_eV": -3.1}, "Ce 4f": {"electrons_per_atom": 1.2, "centre_eV": -0.37, "lower_mark_eV": -3.8, "upper_mark_eV": 0.0}, "C 2p": {"electrons_per_atom": 1.9, "centre_eV": -7.08, "lower_mark_eV": -7.9, "upper_mark_eV": -6.0}, "O 2p": {"electrons_per_atom": 4.8, "centre_eV": -4.26, "lower_mark_eV": -5.0, "upper_mark_eV": -3.2}, "N 2p": {"electrons_per_atom": 3.8, "centre_eV": -5.26, "lower_mark_eV": -7.9, "upper_mark_eV": -2.8}}, "shares_within_0.3_eV_of_the_valence_band_top_percent": {"Ce 4f": 98, "Ce 5d": 1}, "shares_within_0.3_eV_of_the_conduction_band_bottom_percent": {"Ce 4f": 94, "Ce 5d": 3, "N 2p": 1, "C 2p": 1}, "shares_of_the_highest_filled_state_percent": {"Ce 4f": 98, "O 2p": 1, "Ce 5d": 1}, "shares_of_the_lowest_empty_state_percent": {"Ce 4f": 94, "C 2p": 2, "Ce 5d": 2, "N 2p": 1}, "other_spins_edge_below_the_valence_band_top_eV": 2.31, "other_spins_edge_above_the_conduction_band_bottom_eV": 0.55, "top_and_bottom_have_opposite_spins": false}, "ground_state": {"method": "r²SCAN", "program": "our DFT code", "energy_above_hull_meV_per_atom": 7, "magnetic_order": "ferromagnetic", "kind_of_order_is_decided_in_this_method": false}, "notes_on_the_results": {"notes": ["The remaining notes are on the crystal's structure and ground state.", "The magnetic order is undecided, since the lowest states are too close to rank with confidence.", "The gap depends on the order: in r²SCAN and on the same k-points, another state, with a net moment of 1.0 μB per formula unit, has a gap that is 0.06 eV wider.", "Beside the open 4f shell of trivalent Ce, the gap in r²SCAN usually opens at the 4f levels, and one of this size was typically a third of HSE06's in our tests."]}, "run_times": {"this_property": ["Our DFT code, r²SCAN single point with density of states, with its SCF unconverged (18 atoms, 180 k-points, 10×10×10 k-mesh for the density of states, spin-polarised): 3.1 min on 16 vCPUs (Intel Xeon).", "Our DFT code, r²SCAN single point with density of states (18 atoms, 180 k-points, 10×10×10 k-mesh for the density of states, spin-polarised): 3.4 min on 32 vCPUs (Intel Xeon).", "Together these used 2.7 vCPU-hours."]}}